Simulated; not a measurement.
{"series": "Single impacts of Ar at 50 eV on Si(100)-(2×1), with one H on each dimer atom, aimed at point 2 of an evenly scattered sequence", "what_changes": "the angle from the normal", "about": "These values are gathered from the members' own records, and the series may have further members that aren't given here. A pair of members is compared in the methods that have both. The methods disagree on it if two put it in opposite orders, each by more than any stated margin, and it's otherwise too close to tell if one is within that margin. Signs are counted likewise. A percentage is null where the mean size is within the margin. Agreement between methods doesn't show that they're right.", "quantities": [{"quantity": "the share of its energy that the projectile takes away, in %", "methods_and_checks": ["Each value is from one trajectory of a neutral atom into a slab at rest, by Born–Oppenheimer dynamics in VASP in the functional that is named. It hasn't been checked against measurements. The periodic cells are small, which can change what leaves and the damage. Such cells were tested against much larger ones with Ar, on a learned potential. Where either cell lost an atom off its top, both lost as many in about 70%. The counts of broken bonds differed by 28% of their mean. Bonds are judged by distance."], "members": [{"member": "0°", "note": "In r²SCAN: The Ar is reflected, and keeps 1.68 eV (3.4% of its energy). Knocked off the top: H. Once relaxed, atoms of the slab that have moved by over 1 Å: 3 Si and 1 H (the deepest began 5.3 Å beneath the host's top), of which 1 took a like atom's place. The furthest move is 3.69 Å. Bonds between its remaining atoms that are broken: 6 Si–Si. New ones: 7 Si–Si (2.30 to 2.59 Å). Its own record lists a doubt.", "r²SCAN": 3.4}, {"member": "30°", "note": "In r²SCAN: The Ar is reflected, and keeps 1.50 eV (3.0% of its energy). Nothing else leaves within 394 fs. Once relaxed, atoms of the slab that have moved by over 1 Å: 2 Si and 4 H (the deepest began 1.2 Å beneath the host's top), of which 1 took a like atom's place. The furthest move is 5.89 Å. Bonds between its remaining atoms that are broken: 4 Si–Si and 3 Si–H. New ones: 5 Si–Si and 4 Si–H (1.50 to 2.63 Å). Its own record lists a doubt.", "r²SCAN": 3.0}, {"member": "55°", "note": "In r²SCAN: The Ar is reflected, and keeps 18.30 eV (36.6% of its energy). Nothing else leaves within 328 fs. No bond is left broken or new. Its own record lists a doubt.", "r²SCAN": 36.6}, {"member": "75°", "note": "In r²SCAN: The Ar is reflected, and keeps 30.27 eV (60.5% of its energy). Nothing else leaves within 297 fs. Once relaxed, atoms of the slab that have moved by over 1 Å: 1 H (it began 1.4 Å above the host's top). The furthest move is 9.99 Å. Bonds between its remaining atoms that are broken: 1 Si–Si and 1 Si–H. New ones: 1 Si–H (1.51 Å). Its own record lists a doubt.", "r²SCAN": 60.5}]}, {"quantity": "the projectile's greatest depth beneath the host's highest atom, in Å", "methods_and_checks": ["Each value is from one trajectory of a neutral atom into a slab at rest, by Born–Oppenheimer dynamics in VASP in the functional that is named. It hasn't been checked against measurements."], "members": [{"member": "0°", "note": "Its own record lists a doubt.", "r²SCAN": 0.35}, {"member": "30°", "note": "Its own record lists a doubt.", "r²SCAN": 1.76}, {"member": "55°", "note": "Its own record lists a doubt.", "r²SCAN": -0.4}, {"member": "75°", "note": "Its own record lists a doubt.", "r²SCAN": -1.78}]}, {"quantity": "the greatest kinetic energy of any of the slab's atoms, in eV", "methods_and_checks": ["Each value is from one trajectory of a neutral atom into a slab at rest, by Born–Oppenheimer dynamics in VASP in the functional that is named. It hasn't been checked against measurements."], "members": [{"member": "0°", "note": "Its own record lists a doubt.", "r²SCAN": 31.84}, {"member": "30°", "note": "Its own record lists a doubt.", "r²SCAN": 11.96}, {"member": "55°", "note": "Its own record lists a doubt.", "r²SCAN": 8.4}, {"member": "75°", "note": "Its own record lists a doubt.", "r²SCAN": 2.85}]}, {"quantity": "the potential energy at the step with the greatest force on the projectile, in eV", "methods_and_checks": ["Single points in VASP on structures from one r²SCAN trajectory for each member, counted from the slab at rest and the projectile far away. All the methods share those structures, and what an impact leaves is partly chance, so their agreement doesn't make a jump between members a trend. No such energy has been checked against a measurement."], "members": [{"member": "0°", "note": "Its own record lists a doubt.", "r²SCAN": 18.34, "r²SCAN+rVV10": 18.18, "PBEsol": 17.49, "RPBE": 18.79}, {"member": "30°", "note": "Its own record lists a doubt.", "r²SCAN": 21.01, "r²SCAN+rVV10": 20.81, "PBEsol": 19.71, "RPBE": 21.41}, {"member": "55°", "note": "Its own record lists a doubt.", "r²SCAN": 11.35, "r²SCAN+rVV10": 11.2, "PBEsol": 10.55, "RPBE": 11.69}, {"member": "75°", "note": "Its own record lists a doubt.", "r²SCAN": 2.5, "r²SCAN+rVV10": 2.41, "PBEsol": 2.25, "RPBE": 2.65}], "agreement": {"margin": 0.2, "all methods": {"on_each_member's_sign": {"agree": 4, "disagree": 0}, "on_each_pair's_order": {"agree": 6, "disagree": 0}}, "r²SCAN+rVV10 against r²SCAN": {"on_each_member's_sign": {"agree": 4, "disagree": 0}, "on_each_pair's_order": {"agree": 6, "disagree": 0}, "mean_difference": -0.15, "mean_absolute_difference_as_percent_of_the_mean_size": 1.1, "mean_absolute_difference_in_changes_between_members_as_percent_of_their_mean_size": 0.5}, "PBEsol against r²SCAN": {"on_each_member's_sign": {"agree": 4, "disagree": 0}, "on_each_pair's_order": {"agree": 6, "disagree": 0}, "mean_difference": -0.8, "mean_absolute_difference_as_percent_of_the_mean_size": 6.0, "mean_absolute_difference_in_changes_between_members_as_percent_of_their_mean_size": 5.1}, "RPBE against r²SCAN": {"on_each_member's_sign": {"agree": 4, "disagree": 0}, "on_each_pair's_order": {"agree": 6, "disagree": 0}, "mean_difference": 0.335, "mean_absolute_difference_as_percent_of_the_mean_size": 2.5, "mean_absolute_difference_in_changes_between_members_as_percent_of_their_mean_size": 1.5}}}, {"quantity": "the lasting energy of the relaxed slab and of all that left it, in eV", "methods_and_checks": ["Single points in VASP on structures from one r²SCAN trajectory for each member, counted from the slab at rest and the projectile far away. All the methods share those structures, and what an impact leaves is partly chance, so their agreement doesn't make a jump between members a trend. No such energy has been checked against a measurement. The periodic cells are small, which can change what leaves and the damage. Such cells were tested against much larger ones with Ar, on a learned potential. Where either cell lost an atom off its top, both lost as many in about 70%. The counts of broken bonds differed by 28% of their mean. Bonds are judged by distance."], "members": [{"member": "0°", "note": "One k-point couples the damage to its periodic images, so each method's value includes +0.60 eV, by which a shifted 2×2 mesh changes r²SCAN's on the same structures. Its own record lists a doubt.", "r²SCAN": 9.49, "r²SCAN+rVV10": 9.45, "PBEsol": 8.52, "RPBE": 8.69}, {"member": "30°", "note": "One k-point couples the damage to its periodic images, so each method's value includes +0.40 eV, by which a shifted 2×2 mesh changes r²SCAN's on the same structures. Its own record lists a doubt.", "r²SCAN": 7.69, "r²SCAN+rVV10": 7.58, "PBEsol": 6.43, "RPBE": 7.22}, {"member": "55°", "note": "No bond is left broken or new. Its own record lists a doubt."}, {"member": "75°", "note": "One k-point couples the damage to its periodic images, so each method's value includes +0.11 eV, by which a shifted 2×2 mesh changes r²SCAN's on the same structures. Its own record lists a doubt.", "r²SCAN": 2.51, "r²SCAN+rVV10": 2.49, "PBEsol": 2.5, "RPBE": 2.55}], "agreement": {"margin": 0.3, "all methods": {"on_each_member's_sign": {"agree": 3, "disagree": 0}, "on_each_pair's_order": {"agree": 3, "disagree": 0}}, "r²SCAN+rVV10 against r²SCAN": {"on_each_member's_sign": {"agree": 3, "disagree": 0}, "on_each_pair's_order": {"agree": 3, "disagree": 0}, "mean_difference": -0.0567, "mean_absolute_difference_as_percent_of_the_mean_size": 0.9, "mean_absolute_difference_in_changes_between_members_as_percent_of_their_mean_size": 1.3}, "PBEsol against r²SCAN": {"on_each_member's_sign": {"agree": 3, "disagree": 0}, "on_each_pair's_order": {"agree": 3, "disagree": 0}, "mean_difference": -0.747, "mean_absolute_difference_as_percent_of_the_mean_size": 11.4, "mean_absolute_difference_in_changes_between_members_as_percent_of_their_mean_size": 17.9}, "RPBE against r²SCAN": {"on_each_member's_sign": {"agree": 3, "disagree": 0}, "on_each_pair's_order": {"agree": 3, "disagree": 0}, "mean_difference": -0.41, "mean_absolute_difference_as_percent_of_the_mean_size": 6.7, "mean_absolute_difference_in_changes_between_members_as_percent_of_their_mean_size": 12.0}}}]}